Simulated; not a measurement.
{"material": "Pa-3 MgTe₂(110) on Ibam Ba₂ZnAs₂(010)", "family": "junctions of semiconductors and insulators", "design": {"substrate": "Ba2ZnAs2", "film": "MgTe2", "fit": 1}, "method": "One abrupt interface between two stoichiometric slabs in vacuum, at 0 K, with the film strained to the substrate. Indices are on the axes of each space group's standard setting. Each crystal was relaxed beforehand in r²SCAN+rVV10 in VASP. The learned potential PET-MAD ranked its faces and endings, and with D3 chose the arrangement, and but for magnetic metals and some other magnets set the film's thinning and inner displacements and each slab's far face, which DFT holds as they are. r²SCAN+rVV10 in our DFT code (PAW, 480 eV, dipole correction) relaxed up to 6 Å on each side of the interface, and the same atoms of each slab alone, for up to three pairs of endings. The values are those of the pair with the highest work of separation less the cost of its two cuts, which is the potential's less what the bare slabs gain in DFT. Band edges are those of the unstrained bulk crystals in HSE06, plus any spin–orbit shift from r²SCAN in VASP, lined up by the atoms' potentials in each slab's middle, and followed to the interface along any field there.", "check_against_measurements": {"summary": "The valence offsets were compared with published measurements on 103 pairs, whatever face was measured, and the conduction offsets on 40, many of them derived from measured gaps. They were 0.91 and 0.93 eV off (root mean square). Half of the valence offsets were within 0.38 eV, but 19 missed by over 1 eV, and the worst by 3.9 eV. Sorted afterwards, those with a face that is said to be made neutral by a partly filled plane, or with a warning of a field, did no better than predicting no change, and those with a gap of over 6 eV were about 1.2 eV off. The work and the dipole are unchecked. About a fifth of the library was added after this comparison: most of its magnets, ordered alloys and semimetals, every crystal of over 24 atoms, and those with Pr, Nd or a noble gas.", "properties": {"valence offset": {"bar": "missed, with a mean error in a change of 0.92 eV, against a bar of 0.35 and 1.76 for predicting no change", "least_change_taken_as_resolved": "0.95 eV"}, "conduction offset": {"bar": "missed, with a mean error in a change of 0.70 eV, against a bar of 0.35 and 1.42 for predicting no change", "least_change_taken_as_resolved": "0.95 eV"}}}, "known_limit": "Our DFT code often warns that a k-mesh, which is shifted off Γ, lacks the crystal's symmetry. For 107 bulk crystals with that warning, the HSE06 gaps were within 0.1 eV of VASP's. Its effect on the slabs is untested.", "warnings": ["Nothing tests how far the two crystals would react in time, or whether this interface could be grown. Other faces, endings or oxygen contents can give very different values."], "caution": "Some of these results are doubtful; see the notes after them.", "substrate": {"formula": "Ba2ZnAs2", "space_group": "Ibam", "lattice_lengths_A": [6.881, 13.437, 6.543], "face": "(010)", "cells_in_the_ending": 1, "outer_planes_before_relaxing": "Ba₂, As₂ at 0.4 Å, Zn₂ at 1.9 Å", "on_the_relaxed_bare_face": "each element's outermost atom lies at a depth of 0.0 Å for Ba, 0.4 Å for As and 1.9 Å for Zn", "hse06_gap_eV": 1.12, "r2scan_rvv10_gap_without_spin_orbit_coupling_eV": 0.87, "spin_orbit_coupling_included": true, "bare_ionisation_energy_eV": 2.95, "bare_electron_affinity_eV": 1.83}, "film": {"formula": "MgTe2", "space_group": "Pa-3", "lattice_lengths_A": [7.043, 7.043, 7.043], "face": "(110)", "cells_in_the_ending": 1, "outer_planes_before_relaxing": "Te, Mg₂Te₂ at 1.1 Å, Te₂ at 2.4 Å (the cut goes through a plane of Te₂, and leaves it partly filled, with Te)", "on_the_relaxed_bare_face": "each element's outermost atom lies at a depth of 0.0 Å for Te and 1.5 Å for Mg", "note": "The lattice lengths are the unstrained crystal's, and the bare levels the strained film's.", "hse06_gap_eV": 1.74, "r2scan_rvv10_gap_without_spin_orbit_coupling_eV": 1.33, "spin_orbit_coupling_included": true, "bare_ionisation_energy_eV": 5.38, "bare_electron_affinity_eV": 3.63}, "fit": "2 cells of MgTe₂(110) on 3 of Ba₂ZnAs₂(010), with [001] along [100], in 135.1 Å² and 228 atoms; the film is strained by −1.5% and −2.3% in the plane and +1.4% along its normal", "values": {"valence_offset_eV": -0.52, "conduction_offset_eV": 0.11, "work_of_separation_J_per_m2": 0.86, "shortest_distance_across_A": 2.57, "interface_dipole_eV": 1.91, "alignment": "between types I and II, as the two conduction edges are nearly level"}, "standard_errors": {}, "definitions": {"valence_offset_eV": "The film's valence edge less the substrate's.", "conduction_offset_eV": "The film's conduction edge less the substrate's.", "work_of_separation_J_per_m2": "The energy to part the interface into two relaxed slabs, with the film still strained.", "shortest_distance_across_A": "The shortest distance between an atom of the substrate and one of the film.", "interface_dipole_eV": "How far joining raises the film's levels against the substrate's, from where a common vacuum level puts them."}, "search": ["the learned potential PET-MAD, with D3's dispersion, relaxed 32 placings, and has a work of separation of 0.85 J/m² for this one", "Ba₂ZnAs₂ ends, before relaxing and in one cell of its face, in Ba₂, As₂ at 0.4 Å, Zn₂ at 1.9 Å", "MgTe₂ ends, before relaxing and in one cell of its face, in Te, Mg₂Te₂ at 1.1 Å, Te₂ at 2.4 Å (the cut goes through a plane of Te₂, and leaves it partly filled, with Te)"], "other_endings": [], "bonding": "shortest distance across 2.57 Å (Te–As, the film's atom first); contacts within 1.17 times their covalent radii and 0.7 Å of both atoms' shortest: Te–As 1.5 per nm² at 2.57–2.60 Å, Mg–As 0.7 per nm² at 2.87 Å, Te–Ba 5.9 per nm² at 3.31–3.95 Å, Mg–Ba 1.5 per nm² at 3.92–4.14 Å", "structure": {"cell_A": [[0.0, 6.881, 0.0], [-19.629, 0.0, 0.0], [0.0, 0.0, 61.44]], "symbols": "Ba Ba As As Zn Zn As As Ba Ba Ba Ba As As Zn Zn As As Ba Ba Ba Ba As As Zn Zn As As Ba Ba Ba Ba As As Zn Zn As As Ba Ba Ba Ba As As Zn Zn As As Ba Ba Ba Ba As As Zn Zn As As Ba Ba Ba Ba As As Zn Zn As As Ba Ba Ba Ba As As Zn Zn As As Ba Ba Ba Ba As As Zn Zn As As Ba Ba Ba Ba As As Zn Zn As As Ba Ba Ba Ba As As Zn Zn As As Ba Ba Ba Ba As As Zn Zn As As Ba Ba Te Mg Mg Te Te Te Te Mg Mg Te Te Te Te Mg Mg Te Te Te Te Mg Mg Te Te Te Te Mg Mg Te Te Te Te Mg Mg Te Te Te Te Mg Mg Te Te Te Te Mg Mg Te Te Te Te Mg Mg Te Te Te Te Mg Mg Te Te Te Te Mg Mg Te Te Te Te Mg Mg Te Te Te Te Mg Mg Te Te Te Te Mg Mg Te Te Te Te Mg Mg Te Te Te Te Mg Mg Te Te Te Te Mg Mg Te Te Te Te Mg Mg Te Te Te", "substrate_atoms": 120, "positions_from_the_learned_potential_A": [[-13.09, 5.43, 6.58], [-9.81, 1.46, 6.58], [-9.82, 4.83, 7.03], [-6.54, 2.06, 7.03], [-11.45, 3.45, 8.47], [-8.18, 3.45, 8.48], [-9.81, 2.05, 9.86], [-13.09, 4.84, 9.86], [-6.54, 1.34, 10.32], [-9.82, 5.55, 10.32], [-9.81, 2.1, 13.26], [-13.09, 4.78, 13.26], [-6.54, 1.39, 13.69], [-9.81, 5.5, 13.69], [-8.18, 6.88, 15.13], [-11.45, 6.88, 15.13], [-13.09, 5.5, 16.58], [-9.81, 1.39, 16.58], [-9.81, 4.78, 17.0], [-6.54, 2.1, 17.0], [-13.09, 5.54, 19.98], [-9.81, 1.34, 19.98], [-9.81, 4.83, 20.4], [-6.54, 2.06, 20.4], [-11.45, 3.44, 21.85], [-8.18, 3.44, 21.85], [-9.81, 2.06, 23.3], [-13.09, 4.83, 23.3], [-6.54, 1.34, 23.72], [-9.81, 5.54, 23.72], [-9.84, 2.05, 26.71], [-13.04, 4.79, 26.76], [-6.61, 1.5, 27.17], [-9.8, 5.56, 27.16], [-8.11, 0.06, 28.66], [-11.48, 6.88, 28.75], [-13.15, 5.54, 30.07], [-9.82, 1.19, 30.31], [-9.63, 4.66, 30.32], [-6.43, 2.12, 30.66], [-6.54, 5.43, 6.58], [-3.27, 1.46, 6.58], [-3.28, 4.83, 7.03], [-0.0, 2.06, 7.03], [-4.9, 3.45, 8.47], [-1.64, 3.45, 8.48], [-3.27, 2.05, 9.86], [-6.54, 4.84, 9.86], [-0.0, 1.34, 10.32], [-3.27, 5.55, 10.32], [-3.27, 2.1, 13.26], [-6.54, 4.78, 13.26], [-0.0, 1.39, 13.69], [-3.27, 5.5, 13.69], [-1.64, 6.88, 15.13], [-4.91, 6.88, 15.13], [-6.54, 5.5, 16.58], [-3.27, 1.39, 16.58], [-3.27, 4.78, 17.0], [-0.0, 2.1, 17.0], [-6.54, 5.54, 19.98], [-3.27, 1.34, 19.98], [-3.27, 4.83, 20.4], [-0.0, 2.06, 20.4], [-4.91, 3.44, 21.85], [-1.64, 3.44, 21.85], [-3.27, 2.06, 23.3], [-6.54, 4.83, 23.3], [-0.0, 1.34, 23.72], [-3.27, 5.54, 23.72], [-3.29, 2.19, 26.52], [-6.57, 4.8, 26.7], [-19.56, 1.48, 27.03], [-3.26, 5.61, 27.02], [-1.59, 0.01, 28.39], [-4.94, 0.01, 28.45], [-6.43, 5.62, 29.99], [-3.3, 1.67, 29.51], [-3.25, 5.05, 30.79], [-0.06, 2.23, 30.26], [-0.0, 5.43, 6.58], [-16.36, 1.46, 6.58], [-16.36, 4.83, 7.03], [-13.09, 2.06, 7.03], [-17.99, 3.45, 8.47], [-14.72, 3.45, 8.48], [-16.36, 2.05, 9.86], [-0.0, 4.84, 9.86], [-13.09, 1.34, 10.32], [-16.36, 5.55, 10.32], [-16.36, 2.1, 13.26], [-19.63, 4.78, 13.26], [-13.09, 1.39, 13.69], [-16.36, 5.5, 13.69], [-14.72, 6.88, 15.13], [-17.99, 6.88, 15.13], [-19.63, 5.5, 16.58], [-16.36, 1.39, 16.58], [-16.36, 4.78, 17.0], [-13.09, 2.1, 17.0], [-19.63, 5.54, 19.98], [-16.36, 1.34, 19.98], [-16.36, 4.83, 20.4], [-13.09, 2.06, 20.4], [-17.99, 3.44, 21.85], [-14.72, 3.44, 21.85], [-16.36, 2.06, 23.3], [-19.63, 4.83, 23.3], [-13.09, 1.34, 23.72], [-16.36, 5.54, 23.72], [-16.28, 2.12, 26.61], [-19.59, 4.79, 26.63], [-13.03, 1.45, 27.25], [-16.31, 5.54, 27.13], [-14.63, 6.86, 28.59], [-17.99, 6.85, 28.48], [-19.63, 5.71, 29.91], [-16.32, 1.55, 29.79], [-16.34, 4.86, 30.76], [-13.06, 2.14, 30.83], [-4.76, 5.2, 54.86], [-9.56, 0.55, 53.23], [-4.7, 0.61, 53.3], [-8.55, 3.19, 53.71], [-0.94, 4.9, 53.8], [-4.67, 3.42, 52.73], [-7.1, 6.67, 52.16], [-2.23, 4.14, 51.25], [-7.21, 3.95, 51.19], [-3.38, 6.74, 50.96], [-1.18, 1.49, 51.03], [-7.19, 1.41, 49.91], [-9.62, 4.85, 49.74], [-4.74, 0.64, 48.59], [-9.65, 0.64, 48.59], [-3.6, 3.31, 48.59], [-5.88, 4.86, 48.59], [-9.64, 3.29, 47.46], [-2.28, 6.74, 47.2], [-7.19, 4.08, 46.07], [-2.28, 4.08, 46.06], [-8.33, 6.75, 46.06], [-6.05, 1.41, 46.07], [-2.29, 1.43, 44.93], [-4.74, 4.87, 44.67], [-9.64, 0.64, 43.54], [-4.74, 0.64, 43.54], [-8.5, 3.31, 43.54], [-0.97, 4.86, 43.54], [-4.73, 3.29, 42.41], [-7.19, 6.74, 42.15], [-2.28, 4.08, 41.02], [-7.19, 4.08, 41.01], [-3.42, 6.75, 41.01], [-1.14, 1.41, 41.02], [-7.19, 1.43, 39.88], [-9.65, 4.87, 39.62], [-4.74, 0.64, 38.49], [-9.65, 0.64, 38.49], [-3.6, 3.31, 38.49], [-5.88, 4.86, 38.49], [-9.64, 3.3, 37.33], [-2.28, 6.69, 37.31], [-7.1, 4.21, 35.9], [-2.47, 4.2, 35.96], [-8.4, 6.75, 35.79], [-6.16, 1.47, 36.03], [-2.15, 1.48, 35.15], [-4.78, 4.52, 34.21], [-9.69, 0.65, 33.11], [-4.5, 0.28, 34.19], [-8.44, 3.28, 33.47], [-1.06, 4.99, 33.57], [-3.03, 1.47, 32.06], [-14.57, 5.2, 54.86], [-19.38, 0.55, 53.23], [-14.51, 0.61, 53.3], [-18.36, 3.19, 53.71], [-10.75, 4.9, 53.8], [-14.48, 3.42, 52.73], [-16.91, 6.67, 52.16], [-12.04, 4.14, 51.25], [-17.02, 3.95, 51.19], [-13.2, 6.74, 50.96], [-10.99, 1.49, 51.03], [-17.0, 1.41, 49.91], [-19.44, 4.85, 49.74], [-14.55, 0.64, 48.59], [-19.46, 0.64, 48.59], [-13.41, 3.31, 48.59], [-15.69, 4.86, 48.59], [-19.45, 3.29, 47.46], [-12.1, 6.74, 47.2], [-17.0, 4.08, 46.07], [-12.1, 4.08, 46.06], [-18.14, 6.75, 46.06], [-15.86, 1.41, 46.07], [-12.1, 1.43, 44.93], [-14.56, 4.87, 44.67], [-19.46, 0.64, 43.54], [-14.55, 0.64, 43.54], [-18.32, 3.31, 43.54], [-10.78, 4.86, 43.54], [-14.55, 3.29, 42.41], [-17.0, 6.74, 42.15], [-12.1, 4.08, 41.02], [-17.01, 4.08, 41.01], [-13.24, 6.75, 41.01], [-10.96, 1.41, 41.02], [-17.01, 1.43, 39.88], [-19.46, 4.87, 39.62], [-14.55, 0.64, 38.49], [-19.46, 0.64, 38.49], [-13.41, 3.31, 38.49], [-15.69, 4.86, 38.49], [-19.46, 3.32, 37.34], [-12.1, 6.67, 37.04], [-16.88, 4.05, 35.9], [-12.24, 4.05, 35.93], [-18.09, 6.61, 36.08], [-15.9, 1.4, 36.1], [-12.01, 1.39, 34.74], [-14.58, 4.35, 34.16], [-19.41, 0.59, 33.79], [-14.41, 0.12, 34.12], [-18.49, 3.29, 33.34], [-10.87, 4.67, 33.38], [-16.41, 1.01, 32.33]], "relaxed_positions_A": [[-13.09, 5.43, 6.58], [-9.81, 1.46, 6.58], [-9.82, 4.83, 7.03], [-6.54, 2.06, 7.03], [-11.45, 3.45, 8.47], [-8.18, 3.45, 8.48], [-9.81, 2.05, 9.86], [-13.09, 4.84, 9.86], [-6.54, 1.34, 10.32], [-9.82, 5.55, 10.32], [-9.81, 2.1, 13.26], [-13.09, 4.78, 13.26], [-6.54, 1.39, 13.69], [-9.81, 5.5, 13.69], [-8.18, 6.88, 15.13], [-11.45, 6.88, 15.13], [-13.09, 5.5, 16.58], [-9.81, 1.39, 16.58], [-9.81, 4.78, 17.0], [-6.54, 2.1, 17.0], [-13.09, 5.54, 19.98], [-9.81, 1.34, 19.98], [-9.81, 4.83, 20.4], [-6.54, 2.06, 20.4], [-11.45, 3.44, 21.85], [-8.18, 3.44, 21.85], [-9.81, 2.06, 23.3], [-13.09, 4.83, 23.3], [-6.54, 1.34, 23.72], [-9.81, 5.54, 23.72], [-9.83, 2.04, 26.75], [-13.03, 4.79, 26.78], [-6.59, 1.47, 27.16], [-9.8, 5.55, 27.15], [-8.11, 0.04, 28.65], [-11.47, 6.89, 28.75], [-13.13, 5.55, 30.1], [-9.8, 1.25, 30.29], [-9.67, 4.7, 30.33], [-6.45, 2.11, 30.61], [-6.54, 5.43, 6.58], [-3.27, 1.46, 6.58], [-3.28, 4.83, 7.03], [-0.0, 2.06, 7.03], [-4.9, 3.45, 8.47], [-1.64, 3.45, 8.48], [-3.27, 2.05, 9.86], [-6.54, 4.84, 9.86], [-0.0, 1.34, 10.32], [-3.27, 5.55, 10.32], [-3.27, 2.1, 13.26], [-6.54, 4.78, 13.26], [0.0, 1.39, 13.69], [-3.27, 5.5, 13.69], [-1.64, 6.88, 15.13], [-4.91, 6.88, 15.13], [-6.54, 5.5, 16.58], [-3.27, 1.39, 16.58], [-3.27, 4.78, 17.0], [0.0, 2.1, 17.0], [-6.54, 5.54, 19.98], [-3.27, 1.34, 19.98], [-3.27, 4.83, 20.4], [0.0, 2.06, 20.4], [-4.91, 3.44, 21.85], [-1.64, 3.44, 21.85], [-3.27, 2.06, 23.3], [-6.54, 4.83, 23.3], [0.0, 1.34, 23.72], [-3.27, 5.54, 23.72], [-3.28, 2.15, 26.53], [-6.57, 4.78, 26.72], [-19.56, 1.45, 27.01], [-3.27, 5.56, 27.03], [-1.6, -0.01, 28.39], [-4.94, -0.02, 28.46], [-6.44, 5.6, 30.02], [-3.3, 1.68, 29.53], [-3.24, 5.06, 30.76], [-0.04, 2.2, 30.25], [-0.0, 5.43, 6.58], [-16.36, 1.46, 6.58], [-16.36, 4.83, 7.03], [-13.09, 2.06, 7.03], [-17.99, 3.45, 8.47], [-14.72, 3.45, 8.48], [-16.36, 2.05, 9.86], [-0.0, 4.84, 9.86], [-13.09, 1.34, 10.32], [-16.36, 5.55, 10.32], [-16.36, 2.1, 13.26], [-19.63, 4.78, 13.26], [-13.09, 1.39, 13.69], [-16.36, 5.5, 13.69], [-14.72, 6.88, 15.13], [-17.99, 6.88, 15.13], [-19.63, 5.5, 16.58], [-16.36, 1.39, 16.58], [-16.36, 4.78, 17.0], [-13.09, 2.1, 17.0], [-19.63, 5.54, 19.98], [-16.36, 1.34, 19.98], [-16.36, 4.83, 20.4], [-13.09, 2.06, 20.4], [-17.99, 3.44, 21.85], [-14.72, 3.44, 21.85], [-16.36, 2.06, 23.3], [-19.63, 4.83, 23.3], [-13.09, 1.34, 23.72], [-16.36, 5.54, 23.72], [-16.29, 2.1, 26.63], [-19.59, 4.77, 26.65], [-13.04, 1.46, 27.26], [-16.3, 5.51, 27.12], [-14.64, 6.85, 28.6], [-17.99, 6.84, 28.47], [-19.63, 5.69, 29.93], [-16.32, 1.55, 29.8], [-16.36, 4.89, 30.72], [-13.08, 2.13, 30.77], [-4.76, 5.18, 54.94], [-9.57, 0.53, 53.3], [-4.7, 0.59, 53.37], [-8.55, 3.17, 53.78], [-0.94, 4.88, 53.88], [-4.67, 3.4, 52.8], [-7.1, 6.65, 52.24], [-2.23, 4.12, 51.32], [-7.21, 3.94, 51.27], [-3.38, 6.72, 51.04], [-1.18, 1.47, 51.11], [-7.19, 1.39, 49.98], [-9.63, 4.83, 49.81], [-4.74, 0.62, 48.66], [-9.65, 0.62, 48.67], [-3.6, 3.29, 48.66], [-5.88, 4.84, 48.66], [-9.64, 3.27, 47.53], [-2.29, 6.72, 47.27], [-7.19, 4.07, 46.14], [-2.29, 4.07, 46.14], [-8.33, 6.73, 46.14], [-6.05, 1.4, 46.14], [-2.29, 1.41, 45.0], [-4.74, 4.85, 44.75], [-9.65, 0.62, 43.61], [-4.74, 0.62, 43.62], [-8.51, 3.29, 43.62], [-0.97, 4.84, 43.61], [-4.74, 3.27, 42.48], [-7.19, 6.72, 42.22], [-2.29, 4.07, 41.09], [-7.19, 4.07, 41.09], [-3.42, 6.73, 41.09], [-1.15, 1.4, 41.09], [-7.2, 1.41, 39.96], [-9.65, 4.85, 39.7], [-4.74, 0.62, 38.56], [-9.65, 0.62, 38.57], [-3.6, 3.29, 38.57], [-5.88, 4.84, 38.56], [-9.65, 3.29, 37.4], [-2.28, 6.69, 37.37], [-7.11, 4.2, 35.95], [-2.49, 4.21, 36.0], [-8.41, 6.74, 35.85], [-6.16, 1.45, 36.08], [-2.18, 1.5, 35.21], [-4.8, 4.52, 34.26], [-9.71, 0.68, 33.11], [-4.52, 0.28, 34.19], [-8.44, 3.28, 33.5], [-1.07, 5.01, 33.61], [-3.04, 1.5, 32.08], [-14.58, 5.18, 54.94], [-19.38, 0.53, 53.3], [-14.52, 0.59, 53.37], [-18.36, 3.17, 53.78], [-10.75, 4.88, 53.88], [-14.49, 3.4, 52.8], [-16.92, 6.65, 52.24], [-12.04, 4.12, 51.32], [-17.03, 3.94, 51.27], [-13.2, 6.72, 51.04], [-10.99, 1.47, 51.11], [-17.0, 1.39, 49.98], [-19.44, 4.83, 49.81], [-14.55, 0.62, 48.66], [-19.46, 0.62, 48.67], [-13.41, 3.29, 48.66], [-15.69, 4.84, 48.66], [-19.46, 3.27, 47.53], [-12.1, 6.72, 47.27], [-17.01, 4.07, 46.14], [-12.1, 4.07, 46.14], [-18.15, 6.73, 46.14], [-15.87, 1.4, 46.14], [-12.1, 1.41, 45.0], [-14.56, 4.85, 44.75], [-19.46, 0.62, 43.61], [-14.56, 0.62, 43.62], [-18.32, 3.29, 43.62], [-10.79, 4.84, 43.61], [-14.55, 3.27, 42.48], [-17.01, 6.72, 42.22], [-12.1, 4.07, 41.09], [-17.01, 4.07, 41.09], [-13.24, 6.73, 41.09], [-10.96, 1.4, 41.09], [-17.01, 1.41, 39.96], [-19.47, 4.85, 39.7], [-14.55, 0.62, 38.56], [-19.46, 0.62, 38.57], [-13.41, 3.29, 38.57], [-15.69, 4.84, 38.56], [-19.47, 3.31, 37.41], [-12.1, 6.66, 37.08], [-16.89, 4.04, 35.93], [-12.25, 4.04, 35.97], [-18.09, 6.62, 36.12], [-15.9, 1.38, 36.15], [-12.03, 1.38, 34.79], [-14.57, 4.32, 34.19], [-19.44, 0.63, 33.84], [-14.43, 0.1, 34.12], [-18.5, 3.32, 33.36], [-10.86, 4.65, 33.41], [-16.43, 1.01, 32.35]], "largest_force_eV_per_A": 0.012}, "notes_on_the_results": {"warnings": ["MgTe₂'s bare levels, and so the dipole, are those of its partly filled plane, and may be far from a real surface's. So may the line-up, where the crystals hardly bond.", "The joined cell has rearranged, moving an atom of Te in MgTe₂ by 2.9 Å, and another search could end elsewhere."]}, "run_times": ["structure search with the learned potential PET-MAD and D3 (228 atoms): 350 s on 16 vCPUs (AMD EPYC).", "r²SCAN+rVV10 potentials and edges of a bulk crystal in our DFT code, 2 runs (10 to 12 atoms): 6 to 11 s each on 16 vCPUs (AMD EPYC).", "HSE06 band edges of a bulk crystal in our DFT code, 2 runs (10 to 12 atoms): 13 to 18 s each on 16 vCPUs (AMD EPYC).", "r²SCAN+rVV10 relaxation of a slab in our DFT code, 3 runs (108 to 228 atoms): 271 to 2,198 s each on 16 vCPUs (Intel Xeon).", "r²SCAN+rVV10 single point of a slab in our DFT code (228 atoms): 788 s on 60 vCPUs (Intel Xeon).", "r²SCAN+rVV10 single point of a slab in our DFT code, 2 runs (108 to 120 atoms): 204 to 330 s each on 16 vCPUs (Intel Xeon)."]}